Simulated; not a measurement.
{"material": "F-43m BeSe(100) on Fm-3m SrO(100)", "family": "junctions of semiconductors and insulators", "design": {"substrate": "SrO", "film": "BeSe", "fit": 1}, "method": "One abrupt interface between two stoichiometric slabs in vacuum, at 0 K, with the film strained to the substrate. Indices are on the axes of each space group's standard setting. Each crystal was relaxed beforehand in r²SCAN+rVV10 in VASP. The learned potential PET-MAD ranked its faces and endings, and with D3 chose the arrangement, and but for magnetic metals and some other magnets set the film's thinning and inner displacements and each slab's far face, which DFT holds as they are. r²SCAN+rVV10 in our DFT code (PAW, 480 eV, dipole correction) relaxed up to 6 Å on each side of the interface, and the same atoms of each slab alone, for up to three pairs of endings. The values are those of the pair with the highest work of separation less the cost of its two cuts, which is the potential's less what the bare slabs gain in DFT. Band edges are those of the unstrained bulk crystals in HSE06, plus any spin–orbit shift from r²SCAN in VASP, lined up by the atoms' potentials in each slab's middle, and followed to the interface along any field there.", "check_against_measurements": {"summary": "The valence offsets were compared with published measurements on 103 pairs, whatever face was measured, and the conduction offsets on 40, many of them derived from measured gaps. They were 0.91 and 0.93 eV off (root mean square). Half of the valence offsets were within 0.38 eV, but 19 missed by over 1 eV, and the worst by 3.9 eV. Sorted afterwards, those with a face that is said to be made neutral by a partly filled plane, or with a warning of a field, did no better than predicting no change, and those with a gap of over 6 eV were about 1.2 eV off. The work and the dipole are unchecked. About a fifth of the library was added after this comparison: most of its magnets, ordered alloys and semimetals, every crystal of over 24 atoms, and those with Pr, Nd or a noble gas.", "properties": {"valence offset": {"bar": "missed, with a mean error in a change of 0.92 eV, against a bar of 0.35 and 1.76 for predicting no change", "least_change_taken_as_resolved": "0.95 eV"}, "conduction offset": {"bar": "missed, with a mean error in a change of 0.70 eV, against a bar of 0.35 and 1.42 for predicting no change", "least_change_taken_as_resolved": "0.95 eV"}}}, "known_limit": "Our DFT code often warns that a k-mesh, which is shifted off Γ, lacks the crystal's symmetry. For 107 bulk crystals with that warning, the HSE06 gaps were within 0.1 eV of VASP's. Its effect on the slabs is untested.", "warnings": ["Nothing tests how far the two crystals would react in time, or whether this interface could be grown. Other faces, endings or oxygen contents can give very different values."], "caution": "Some of these results are doubtful; see the notes after them.", "substrate": {"formula": "SrO", "space_group": "Fm-3m", "lattice_lengths_A": [5.149, 5.149, 5.149], "face": "(100)", "cells_in_the_ending": 1, "outer_planes_before_relaxing": "SrO, SrO at 2.6 Å", "on_the_relaxed_bare_face": "each element's outermost atom lies at a depth of 0.0 Å for Sr and 0.1 Å for O", "hse06_gap_eV": 4.77, "r2scan_rvv10_gap_without_spin_orbit_coupling_eV": 3.75, "spin_orbit_coupling_included": true, "bare_ionisation_energy_eV": 4.81, "bare_electron_affinity_eV": 0.04}, "film": {"formula": "BeSe", "space_group": "F-43m", "lattice_lengths_A": [5.156, 5.156, 5.156], "face": "(100)", "cells_in_the_ending": 2, "outer_planes_before_relaxing": "Be, Se₂ at 1.3 Å, Be₂ at 2.6 Å", "on_the_relaxed_bare_face": "each element's outermost atom lies at a depth of 0.0 Å for Be and 0.1 Å for Se", "note": "The lattice lengths are the unstrained crystal's, and the bare levels the strained film's.", "hse06_gap_eV": 3.34, "r2scan_rvv10_gap_without_spin_orbit_coupling_eV": 3.06, "spin_orbit_coupling_included": true, "bare_ionisation_energy_eV": 6.1, "bare_electron_affinity_eV": 2.77}, "fit": "2 cells of BeSe(100) on 2 of SrO(100), with [001] along [001], in 26.5 Å² and 56 atoms; the film is strained by −0.1% and −0.1% in the plane and +0.1% along its normal", "values": {"valence_offset_eV": 2.0, "conduction_offset_eV": 0.56, "work_of_separation_J_per_m2": 1.74, "shortest_distance_across_A": 1.53, "interface_dipole_eV": 3.28, "alignment": "staggered (type II), with the lower conduction edge in SrO and the higher valence edge in BeSe"}, "standard_errors": {}, "definitions": {"valence_offset_eV": "The film's valence edge less the substrate's.", "conduction_offset_eV": "The film's conduction edge less the substrate's.", "work_of_separation_J_per_m2": "The energy to part the interface into two relaxed slabs, with the film still strained.", "shortest_distance_across_A": "The shortest distance between an atom of the substrate and one of the film.", "interface_dipole_eV": "How far joining raises the film's levels against the substrate's, from where a common vacuum level puts them."}, "search": ["the learned potential PET-MAD, with D3's dispersion, relaxed 32 placings of 2 pairs of endings, and has a work of separation of 1.88 J/m² for this one", "SrO ends, before relaxing and in one cell of its face, in SrO, SrO at 2.6 Å", "BeSe(100) is made neutral by a partly filled outer plane, and ends, before relaxing and in 2 cells of its face, in Be, Se₂ at 1.3 Å, Be₂ at 2.6 Å"], "other_endings": ["in the same DFT with BeSe ending in Se, Be₂ at 1.3 Å, Se₂ at 2.6 Å, which ranks 1.57 J/m² behind: valence offset −2.01 eV, conduction offset −3.45 eV, dipole +0.81 eV and work of separation 0.28 J/m², with a bare ionisation energy of 7.63 eV for BeSe and Se–Sr nearest across (its joined cell's furthest atom, of Be, moved 0.49 Å)"], "bonding": "shortest distance across 1.53 Å (Be–O, the film's atom first); contacts within 1.17 times their covalent radii and 0.7 Å of both atoms' shortest: Be–O 3.8 per nm² at 1.53 Å, Se–Sr 15.1 per nm² at 3.27 Å", "structure": {"cell_A": [[3.641, 3.641, 0.0], [-3.641, 3.641, 0.0], [0.0, 0.0, 48.0]], "symbols": "Sr O Sr O Sr O Sr O Sr O Sr O Sr O Sr O Sr O Sr O Sr O Sr O Sr O Sr O Be Se Se Be Be Se Se Be Be Se Se Be Be Se Se Be Be Se Se Be Be Se Se Be Be Se Se Be", "substrate_atoms": 28, "positions_from_the_learned_potential_A": [[3.64, 3.64, 7.1], [-1.82, 5.46, 7.17], [1.82, 1.82, 9.65], [3.64, 3.64, 9.65], [0.0, 0.0, 12.23], [1.82, 1.82, 12.23], [1.82, 1.82, 14.8], [0.0, 0.0, 14.8], [0.0, 0.0, 17.38], [-1.82, 5.46, 17.38], [1.82, 1.82, 19.94], [-3.64, 3.64, 19.98], [-3.63, 3.64, 22.59], [-1.82, 5.46, 22.76], [-0.0, 3.64, 7.1], [1.82, 5.46, 7.17], [-1.82, 1.82, 9.65], [-0.0, 3.64, 9.65], [0.0, 3.64, 12.23], [1.82, 5.46, 12.23], [1.82, 5.46, 14.8], [0.0, 3.64, 14.8], [0.0, 3.64, 17.38], [-1.82, 1.82, 17.38], [1.82, 5.46, 19.94], [0.0, 3.64, 19.98], [0.0, 3.64, 22.59], [-1.82, 1.83, 22.27], [-0.0, 0.01, 40.9], [1.65, 3.64, 40.82], [-1.65, 3.64, 40.83], [-1.82, 1.82, 39.49], [-1.82, 5.46, 39.49], [0.0, 5.47, 38.18], [0.0, 1.81, 38.18], [-3.64, 3.64, 36.89], [0.0, 3.64, 36.9], [1.82, 3.64, 35.61], [-1.82, 3.64, 35.61], [-1.82, 1.82, 34.32], [-1.82, 5.46, 34.32], [0.0, 5.46, 33.03], [0.0, 1.82, 33.03], [-3.64, 3.64, 31.74], [0.0, 3.64, 31.74], [1.82, 3.64, 30.45], [-1.82, 3.64, 30.45], [-1.82, 1.82, 29.17], [-1.82, 5.46, 29.16], [0.01, 5.46, 27.88], [0.0, 1.82, 27.88], [-3.64, 3.64, 26.6], [0.01, 3.64, 26.6], [1.82, 3.7, 25.3], [-1.81, 3.58, 25.3], [-1.82, 5.46, 24.28]], "relaxed_positions_A": [[3.64, 3.64, 7.1], [-1.82, 5.46, 7.17], [1.82, 1.82, 9.65], [3.64, 3.64, 9.65], [0.0, 0.0, 12.23], [1.82, 1.82, 12.23], [1.82, 1.82, 14.8], [0.0, 0.0, 14.8], [0.0, 0.0, 17.38], [-1.82, 5.46, 17.38], [1.82, 1.82, 19.94], [-3.64, 3.64, 19.97], [-3.64, 3.64, 22.59], [-1.82, 5.46, 22.75], [-0.0, 3.64, 7.1], [1.82, 5.46, 7.17], [-1.82, 1.82, 9.65], [-0.0, 3.64, 9.65], [0.0, 3.64, 12.23], [1.82, 5.46, 12.23], [1.82, 5.46, 14.8], [0.0, 3.64, 14.8], [0.0, 3.64, 17.38], [-1.82, 1.82, 17.38], [1.82, 5.46, 19.93], [0.0, 3.64, 19.97], [0.0, 3.64, 22.59], [-1.82, 1.82, 22.26], [0.0, 0.0, 40.93], [1.65, 3.64, 40.85], [-1.65, 3.64, 40.85], [-1.82, 1.82, 39.51], [-1.82, 5.46, 39.52], [0.0, 5.47, 38.21], [0.0, 1.81, 38.21], [-3.64, 3.64, 36.92], [0.0, 3.64, 36.93], [1.83, 3.64, 35.64], [-1.82, 3.64, 35.64], [-1.82, 1.82, 34.35], [-1.82, 5.46, 34.35], [0.0, 5.46, 33.06], [0.0, 1.82, 33.06], [-3.64, 3.64, 31.77], [0.0, 3.64, 31.77], [1.83, 3.64, 30.48], [-1.82, 3.64, 30.48], [-1.82, 1.82, 29.19], [-1.82, 5.46, 29.19], [0.01, 5.46, 27.9], [-0.0, 1.82, 27.9], [-3.64, 3.64, 26.62], [0.0, 3.64, 26.62], [1.82, 3.7, 25.3], [-1.82, 3.58, 25.3], [-1.82, 5.46, 24.28]], "largest_force_eV_per_A": 0.039}, "notes_on_the_results": {"warnings": ["BeSe's bare levels, and so the dipole, are those of its partly filled plane, and may be far from a real surface's. So may the line-up, where the crystals hardly bond."]}, "run_times": ["structure search with the learned potential PET-MAD and D3 (56 atoms): 146 s on 16 vCPUs (Intel Xeon).", "r²SCAN+rVV10 potentials and edges of a bulk crystal in our DFT code, 2 runs (2 atoms): 5 to 6 s each on 16 vCPUs (Intel Xeon).", "HSE06 band edges of a bulk crystal in our DFT code, 2 runs (2 atoms): 6 to 9 s each on 16 vCPUs (AMD EPYC, Intel Xeon).", "r²SCAN+rVV10 relaxation of a slab in our DFT code, 5 runs (28 to 56 atoms): 20 to 639 s each on 16 vCPUs (AMD EPYC, Intel Xeon).", "r²SCAN+rVV10 single point of a slab in our DFT code, 5 runs (28 to 56 atoms): 11 to 205 s each on 16 vCPUs (AMD EPYC, Intel Xeon)."]}